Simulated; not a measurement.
{"formula": "GdBi3V4O16", "space_group": "C222", "property": "refractive index and optical absorption", "method": {"name": "r²SCAN by independent particles, moved to HSE06's gap, without excitons, local fields, phonons or spin–orbit coupling", "program": "dft", "known_error": "We have no test on magnets, and in our tests on 54 other crystals with direct gaps over 1.2 eV, it missed the refractive index measured below the gap by 3% on average."}, "notes": ["In a magnet one shift for all transitions is crude, and those within an ion's own shell, which colour many such crystals, are missing. If p, d or f levels of Bi form a band edge, spin–orbit coupling mixes them, which can shrink the spread between polarisations. r²SCAN misplaces the f levels of Gd, so the transitions from or to them are unreliable.", "Spin–orbit coupling, which is left out, narrows the band gap by an estimated 0.20 eV, and may move the onsets by as much.", "The onsets share the error of HSE06's gap. In our tests on 25 oxides of early transition metals to which it gave 2 to 4 eV, HSE06 missed the measured gap, mostly an edge of absorption, by 0.4 eV on average, and was usually too wide.", "Coordinates of k are in the reciprocal axes of the conventional cell.", "The remaining notes are on the crystal's structure and ground state.", "With spin–orbit coupling a gap in r²SCAN is usually too narrow, so it needn't be nearer the real one than the gap without.", "r²SCAN can choose the wrong magnetic order, or give one to a crystal that really has none."], "caution": "The crystal's structure or ground state is in some doubt; see the notes after the results.", "structure": {"cell": {"a": 6.415, "b": 10.296, "c": 10.304}, "sites": [["Gd", "2a", 0, 0, 0], ["Bi", "2c", 0.5, 0, 0.5], ["Bi", "4k", 0.25, 0.25, 0.2486], ["V", "2b", 0, 0.5, 0], ["V", "2d", 0, 0, 0.5], ["V", "4k", 0.25, 0.25, 0.7529], ["O", "8l", 0.081, 0.1585, 0.8435], ["O", "8l", 0.081, 0.3407, 0.6616], ["O", "8l", 0.1696, 0.0908, 0.4093], ["O", "8l", 0.1722, 0.4103, 0.0897]], "relaxed_in": "r²SCAN", "starting_structure": "a guess, made by putting other elements into another crystal's structure, and relaxing or resizing it with learned potentials"}, "values": {"refractive_index_at_long_wavelengths": 2.23, "electronic_permittivity": 4.97, "refractive_index_at_589_nm": 2.32, "refractive_index_at_589_nm_by_polarisation": {"along a": 2.48, "along b": 2.23, "along c": 2.23}, "birefringence_at_long_wavelengths": 0.222, "birefringence_at_589_nm": 0.256, "abbe_number": 19, "onset_of_direct_absorption_at_1_per_μm_eV": 3.98, "onset_above_band_gap_eV": 0.01, "onset_of_direct_absorption_at_10_per_μm_eV": 4.0, "direct_absorption_at_589_nm_per_μm": 0, "efficiency_of_an_ideal_solar_cell_0.5_μm_thick_by_direct_absorption_percent": 0.0}, "ground_state": {"method": "r²SCAN", "program": "dft", "energy_above_hull_meV_per_atom": 2, "magnetic_order": "ferromagnetic", "kind_of_order_is_decided_in_this_method": false}, "notes_on_the_results": {"notes": ["Every transition is moved up by 0.92 eV, which makes the least direct gap 3.98 eV, as in HSE06. That is also its band gap, to within 0.02 eV. The calculated cell is nearly 2 copies of a smaller one, whose bands it folds together, so the least direct gap here may be an indirect gap of that smaller cell.", "The transition across r²SCAN's least direct gap, at a point near k = (0.6, 0.04, 0.5) in this cell's folded zone, is allowed: its Kane energy 2|p|²/m is 2.74 eV, as a mean over polarisations (8.2 along a, 0.02 along b and 0.00 along c). That is summed over the 2 transitions within about 0.03 eV of the lowest.", "Some polarisation reaches 1 per μm at 3.98 eV, and at 4.12 eV all of them do, a spread of 0.15 eV. By axis, it is first reached at 3.98 eV along a, 4.00 eV along b and 4.12 eV along c.", "Up to 11 eV, the mean ε₂, smoothed by 0.1 eV, has peaks of 1.8 at 4.1 eV, 6.5 at 5.4 eV and 8.3 at 7.0 eV.", "The remaining notes are on the crystal's structure and ground state.", "The magnetic order is undecided, since the lowest states are too close to rank with confidence.", "Without spin–orbit coupling, a wide gap in r²SCAN of an oxide of Bi is typically within about 10% of the measured edge of absorption."]}, "run_times": {"this_property": ["HSE06 single point with band energies (24 atoms, 18 k-points, bands at 6 k-points, spin-polarised): 2.8 min on 16 vCPUs (Intel Xeon).", "r²SCAN single point with independent-particle optics (24 atoms, 108 k-points, 214 bands, k·p interpolation between the k-points, spin-polarised): 99 s on 16 vCPUs (Intel Xeon).", "r²SCAN single point with independent-particle optics (24 atoms, 108 k-points, 1 k-point for the optics, 70 empty bands, spin-polarised): 2.9 min on 16 vCPUs (Intel Xeon).", "Together these used 1.9 vCPU-hours."]}}